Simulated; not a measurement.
{"material": "C2/c SrGeO₃(11-1) on I4/mmm Bi₂O₂Te(112)", "family": "junctions of semiconductors and insulators", "design": {"substrate": "Bi2O2Te", "film": "SrGeO3", "fit": 1}, "method": "One abrupt interface between two stoichiometric slabs in vacuum, at 0 K, with the film strained to the substrate. Indices are on the axes of each space group's standard setting. Each crystal was relaxed beforehand in r²SCAN+rVV10 in VASP. The learned potential PET-MAD ranked its faces and endings, and with D3 chose the arrangement, and but for magnetic metals and some other magnets set the film's thinning and inner displacements and each slab's far face, which DFT holds as they are. r²SCAN+rVV10 in our DFT code (PAW, 480 eV, dipole correction) relaxed up to 6 Å on each side of the interface, and the same atoms of each slab alone, for up to three pairs of endings. The values are those of the pair with the highest work of separation less the cost of its two cuts, which is the potential's less what the bare slabs gain in DFT. Band edges are those of the unstrained bulk crystals in HSE06, plus any spin–orbit shift, lined up by the atoms' potentials in each slab's middle, and followed to the interface along any field there. The spin–orbit shifts of Bi₂O₂Te are HSE06's own, on that build. They're how far the whole zone's edges move, against the mean potential, when the coupling is turned on. The spin–orbit shifts of SrGeO₃ are from r²SCAN in VASP.", "check_against_measurements": {"summary": "The valence offsets were compared with published measurements on 103 pairs, whatever face was measured, and the conduction offsets on 40, many of them derived from measured gaps. They were 0.91 and 0.93 eV off (root mean square). Half of the valence offsets were within 0.38 eV, but 19 missed by over 1 eV, and the worst by 3.9 eV. Sorted afterwards, those with a face that is said to be made neutral by a partly filled plane, or with a warning of a field, did no better than predicting no change, and those with a gap of over 6 eV were about 1.2 eV off. The work and the dipole are unchecked. About a fifth of the library was added after this comparison: most of its magnets, ordered alloys and semimetals, every crystal of over 24 atoms, and those with Pr, Nd or a noble gas.", "properties": {"valence offset": {"bar": "missed, with a mean error in a change of 0.92 eV, against a bar of 0.35 and 1.76 for predicting no change", "least_change_taken_as_resolved": "0.95 eV"}, "conduction offset": {"bar": "missed, with a mean error in a change of 0.70 eV, against a bar of 0.35 and 1.42 for predicting no change", "least_change_taken_as_resolved": "0.95 eV"}}}, "known_limit": "Our DFT code often warns that a k-mesh, which is shifted off Γ, lacks the crystal's symmetry. For 107 bulk crystals with that warning, the HSE06 gaps were within 0.1 eV of VASP's. Its effect on the slabs is untested.", "warnings": ["Only those faces of SrGeO₃ that have small cells were tried, so it may have one of lower energy.", "Nothing tests how far the two crystals would react in time, or whether this interface could be grown. Other faces, endings or oxygen contents can give very different values."], "caution": "Some of these results are doubtful; see the notes after them.", "substrate": {"formula": "Bi2O2Te", "space_group": "I4/mmm", "lattice_lengths_A": [3.98, 3.98, 12.696], "face": "(112)", "cells_in_the_ending": 1, "outer_planes_before_relaxing": "Bi, O₂Te at 0.8 Å, Bi at 1.6 Å, Bi at 2.6 Å", "on_the_relaxed_bare_face": "each element's outermost atom lies at a depth of 0.0 Å for Bi, 0.3 Å for Te and 0.5 Å for O", "hse06_gap_eV": 0.1, "r2scan_rvv10_gap_without_spin_orbit_coupling_eV": 0.18, "spin_orbit_coupling_included": true, "bare_ionisation_energy_eV": 4.63, "bare_electron_affinity_eV": 4.53}, "film": {"formula": "SrGeO3", "space_group": "C2/c", "lattice_lengths_A": [12.496, 7.228, 11.258], "face": "(11-1)", "cells_in_the_ending": 1, "outer_planes_before_relaxing": "O, GeO₂ at 1.2 Å, Sr₂ at 1.7 Å, O₂ at 2.0 Å (the cut goes through a plane of Sr₂O₂, and leaves it partly filled, with O)", "on_the_relaxed_bare_face": "each element's outermost atom lies at a depth of 0.0 Å for O, 1.0 Å for Ge and 1.6 Å for Sr", "note": "The lattice lengths are the unstrained crystal's, and the bare levels the strained film's.", "hse06_gap_eV": 5.26, "r2scan_rvv10_gap_without_spin_orbit_coupling_eV": 4.02, "spin_orbit_coupling_included": true, "bare_ionisation_energy_eV": 8.02, "bare_electron_affinity_eV": 2.75}, "fit": "1 cell of SrGeO₃(11-1) on 2 of Bi₂O₂Te(112), with [1-10] along [11-1], in 78.2 Å² and 210 atoms; the film is strained by −0.4% and −3.8% in the plane and +1.9% along its normal", "values": {"valence_offset_eV": -3.51, "conduction_offset_eV": 1.66, "work_of_separation_J_per_m2": 0.6, "shortest_distance_across_A": 2.28, "interface_dipole_eV": -0.13, "alignment": "straddling (type I), with the lower conduction edge in Bi₂O₂Te and the higher valence edge in Bi₂O₂Te"}, "standard_errors": {}, "definitions": {"valence_offset_eV": "The film's valence edge less the substrate's.", "conduction_offset_eV": "The film's conduction edge less the substrate's.", "work_of_separation_J_per_m2": "The energy to part the interface into two relaxed slabs, with the film still strained.", "shortest_distance_across_A": "The shortest distance between an atom of the substrate and one of the film.", "interface_dipole_eV": "How far joining raises the film's levels against the substrate's, from where a common vacuum level puts them."}, "search": ["the learned potential PET-MAD, with D3's dispersion, relaxed 32 placings, and has a work of separation of 0.67 J/m² for this one", "Bi₂O₂Te ends, before relaxing and in one cell of its face, in Bi, O₂Te at 0.8 Å, Bi at 1.6 Å, Bi at 2.6 Å", "SrGeO₃ ends, before relaxing and in one cell of its face, in O, GeO₂ at 1.2 Å, Sr₂ at 1.7 Å, O₂ at 2.0 Å (the cut goes through a plane of Sr₂O₂, and leaves it partly filled, with O)"], "other_endings": [], "bonding": "shortest distance across 2.28 Å (O–Bi, the film's atom first); contacts within 1.17 times their covalent radii and 0.7 Å of both atoms' shortest: O–Bi 1.3 per nm² at 2.28 Å, Sr–Te 2.6 per nm² at 3.31–3.69 Å, Sr–Bi 1.3 per nm² at 3.55 Å", "structure": {"cell_A": [[0.0, 6.944, 0.0], [-11.256, 0.0, 0.0], [0.0, 0.0, 60.48]], "symbols": "Bi O O Te Bi Bi O O Te Bi Bi O O Te Bi Bi O O Te Bi Bi O O Te Bi Bi O O Te Bi Bi O O Te Bi Bi O O Te Bi Bi O O Te Bi Bi O O Te Bi Bi O O Te Bi Bi O O Te Bi Bi O O Te Bi Bi O O Te Bi Bi O O Te Bi Bi O O Te Bi Bi O O Te Bi Bi O O Te Bi O Ge O O Sr Sr O O O Ge Ge O O O Sr Sr O O O Ge Ge O O O Sr Sr O O O Ge Ge O O O Sr Sr O O O Ge Ge O O O Sr Sr O O O Ge Ge O O O Sr Sr O O O Ge Ge O O O Sr Sr O O O Ge Ge O O O Sr Sr O O O Ge Ge O O O Sr Sr O O O Ge Ge O O O Sr Sr O O O Ge Ge O O O Sr Sr O O O Ge Ge O O O Sr Sr O O Ge O", "substrate_atoms": 90, "positions_from_the_learned_potential_A": [[-2.81, 0.49, 6.63], [-1.49, 5.73, 7.06], [-4.14, 5.73, 7.06], [-5.63, 2.13, 6.89], [-2.82, 4.11, 7.76], [-5.63, 6.27, 8.59], [-4.2, 4.5, 9.53], [-1.43, 4.5, 9.53], [-2.82, 1.05, 9.51], [-0.0, 2.87, 10.25], [-2.81, 5.06, 11.3], [-1.41, 3.37, 12.09], [-4.22, 3.37, 12.09], [-5.63, 6.84, 12.09], [-2.81, 1.68, 12.88], [-5.63, 3.92, 13.87], [-4.22, 2.23, 14.66], [-1.41, 2.23, 14.66], [-2.81, 5.7, 14.66], [-0.0, 0.54, 15.45], [-2.81, 2.78, 16.45], [-1.41, 1.09, 17.23], [-4.22, 1.09, 17.23], [-5.63, 4.56, 17.23], [-2.81, 6.34, 18.02], [-5.63, 1.64, 19.02], [-4.22, 6.89, 19.81], [-1.41, 6.89, 19.81], [-2.81, 3.42, 19.81], [-0.0, 5.2, 20.59], [-2.81, 0.5, 21.59], [-1.41, 5.75, 22.38], [-4.22, 5.75, 22.38], [-5.63, 2.28, 22.38], [-2.84, 4.07, 23.21], [-5.59, 6.24, 24.21], [-4.23, 4.63, 24.9], [-1.35, 4.62, 24.89], [-2.81, 1.18, 24.96], [-0.04, 2.98, 25.78], [-2.81, 5.12, 26.83], [-1.47, 3.46, 27.4], [-4.15, 3.47, 27.46], [-5.63, 0.18, 27.66], [-2.79, 1.79, 27.95], [-8.44, 0.49, 6.63], [-7.12, 5.73, 7.06], [-9.77, 5.73, 7.06], [-0.01, 2.13, 6.89], [-8.44, 4.11, 7.76], [-0.0, 6.27, 8.59], [-9.83, 4.5, 9.53], [-7.06, 4.5, 9.53], [-8.44, 1.05, 9.51], [-5.63, 2.87, 10.25], [-8.44, 5.06, 11.3], [-7.04, 3.37, 12.09], [-9.85, 3.37, 12.09], [0.0, 6.84, 12.09], [-8.44, 1.68, 12.88], [-11.26, 3.92, 13.87], [-9.85, 2.23, 14.66], [-7.04, 2.23, 14.66], [-8.44, 5.7, 14.66], [-5.63, 0.54, 15.45], [-8.44, 2.78, 16.45], [-7.04, 1.09, 17.23], [-9.85, 1.09, 17.23], [0.0, 4.56, 17.23], [-8.44, 6.34, 18.02], [-11.26, 1.64, 19.02], [-9.85, 6.89, 19.81], [-7.04, 6.89, 19.81], [-8.44, 3.42, 19.81], [-5.63, 5.2, 20.59], [-8.44, 0.5, 21.59], [-7.04, 5.75, 22.38], [-9.85, 5.75, 22.38], [0.0, 2.28, 22.38], [-8.42, 4.1, 23.2], [-0.02, 6.28, 24.16], [-9.82, 4.65, 24.97], [-7.07, 4.64, 24.99], [-8.43, 1.15, 24.93], [-5.62, 2.84, 25.93], [-8.41, 4.98, 26.78], [-7.12, 3.34, 27.51], [-9.8, 3.38, 27.41], [-11.23, 6.91, 27.62], [-8.58, 1.61, 27.79], [-1.95, 3.46, 53.85], [-0.67, 4.01, 52.91], [-10.23, 3.78, 52.79], [-0.68, 5.81, 52.67], [-9.42, 6.05, 52.15], [-3.49, 2.54, 52.24], [-8.33, 1.38, 51.98], [-2.77, 0.47, 51.61], [-1.19, 3.28, 51.26], [-1.25, 6.72, 51.27], [-7.04, 1.18, 50.91], [-5.38, 1.6, 51.0], [-6.95, 6.31, 50.71], [-11.01, 0.4, 50.67], [-10.04, 2.6, 50.47], [-4.38, 6.13, 50.18], [-9.1, 4.8, 49.94], [-1.75, 5.74, 49.84], [-3.53, 3.69, 49.89], [-1.82, 3.96, 49.75], [-7.62, 5.39, 49.32], [-7.53, 1.91, 49.33], [-6.18, 4.72, 48.69], [-0.67, 3.6, 48.56], [-5.15, 2.62, 48.34], [-10.84, 6.07, 48.29], [-4.23, 0.17, 48.04], [-8.15, 6.4, 47.94], [-9.86, 1.59, 47.81], [-8.19, 1.25, 47.78], [-2.96, 0.48, 46.93], [-1.28, 0.17, 46.91], [-2.99, 2.27, 46.77], [-6.96, 1.58, 46.63], [-0.32, 2.58, 46.4], [-6.0, 6.03, 46.36], [-10.54, 4.99, 46.1], [-4.97, 3.9, 45.97], [-3.54, 6.72, 45.38], [-3.51, 3.25, 45.36], [-9.33, 4.68, 44.94], [-7.67, 5.05, 44.9], [-9.4, 2.89, 44.79], [-2.04, 3.88, 44.76], [-1.11, 6.05, 44.39], [-6.74, 2.58, 44.39], [-0.19, 1.27, 44.02], [-4.09, 2.26, 43.98], [-5.81, 0.11, 43.88], [-4.15, 0.47, 43.83], [-9.97, 1.9, 43.41], [-9.94, 5.38, 43.39], [-8.51, 1.26, 42.81], [-2.94, 0.16, 42.67], [-7.48, 6.07, 42.41], [-1.9, 2.57, 42.38], [-6.52, 3.57, 42.15], [-10.49, 2.88, 42.0], [-0.94, 4.98, 41.87], [-10.52, 4.67, 41.84], [-5.28, 3.93, 41.02], [-3.6, 3.62, 40.99], [-5.31, 5.71, 40.86], [-9.28, 5.03, 40.71], [-2.65, 6.03, 40.48], [-8.32, 2.53, 40.44], [-1.61, 1.49, 40.19], [-7.29, 0.4, 40.05], [-5.86, 3.23, 39.46], [-5.83, 6.7, 39.45], [-0.4, 1.18, 39.03], [-9.99, 1.55, 38.98], [-0.46, 6.34, 38.88], [-4.36, 0.39, 38.84], [-3.44, 2.55, 38.47], [-9.06, 6.02, 38.47], [-2.51, 4.71, 38.1], [-6.41, 5.71, 38.07], [-8.14, 3.55, 37.96], [-6.47, 3.92, 37.92], [-1.04, 5.35, 37.49], [-1.01, 1.88, 37.48], [-10.83, 4.7, 36.89], [-5.26, 3.61, 36.76], [-9.8, 2.57, 36.5], [-4.22, 6.02, 36.46], [-8.84, 0.07, 36.23], [-1.56, 6.33, 36.08], [-3.27, 1.48, 35.95], [-1.59, 1.17, 35.92], [-7.61, 0.41, 35.08], [-5.94, 0.09, 35.03], [-7.67, 2.2, 34.9], [-0.32, 1.48, 34.81], [-4.99, 2.54, 34.58], [-10.64, 5.96, 34.55], [-3.9, 4.98, 34.29], [-9.63, 3.87, 34.09], [-8.23, 6.68, 33.53], [-8.17, 3.2, 33.5], [-2.71, 4.61, 33.13], [-1.01, 4.86, 32.99], [-2.81, 2.82, 33.02], [-6.67, 3.77, 32.9], [-5.8, 6.0, 32.48], [-0.14, 2.44, 32.67], [-4.81, 1.27, 32.02], [-8.82, 2.26, 32.09], [-10.44, 0.07, 31.97], [-8.78, 0.45, 31.96], [-3.27, 1.87, 31.58], [-3.32, 5.33, 31.62], [-1.78, 1.16, 31.18], [-7.53, 0.19, 30.84], [-0.94, 6.02, 30.66], [-6.44, 2.48, 30.53], [-3.6, 2.89, 30.13], [-5.65, 4.77, 30.25], [-3.98, 4.67, 30.06], [-2.83, 5.48, 29.06]], "relaxed_positions_A": [[-2.81, 0.49, 6.63], [-1.49, 5.73, 7.06], [-4.14, 5.73, 7.06], [-5.63, 2.13, 6.89], [-2.82, 4.11, 7.76], [-5.63, 6.27, 8.59], [-4.2, 4.5, 9.53], [-1.43, 4.5, 9.53], [-2.82, 1.05, 9.51], [-0.0, 2.87, 10.25], [-2.81, 5.06, 11.3], [-1.41, 3.37, 12.09], [-4.22, 3.37, 12.09], [-5.63, 6.84, 12.09], [-2.81, 1.68, 12.88], [-5.63, 3.92, 13.87], [-4.22, 2.23, 14.66], [-1.41, 2.23, 14.66], [-2.81, 5.7, 14.66], [0.0, 0.54, 15.45], [-2.81, 2.78, 16.45], [-1.41, 1.09, 17.23], [-4.22, 1.09, 17.23], [-5.63, 4.56, 17.23], [-2.81, 6.34, 18.02], [-5.63, 1.64, 19.02], [-4.22, 6.89, 19.81], [-1.41, 6.89, 19.81], [-2.81, 3.42, 19.81], [0.0, 5.2, 20.59], [-2.81, 0.5, 21.59], [-1.41, 5.75, 22.38], [-4.22, 5.75, 22.38], [-5.63, 2.28, 22.38], [-2.84, 4.06, 23.21], [-5.58, 6.24, 24.21], [-4.23, 4.62, 24.91], [-1.35, 4.62, 24.89], [-2.81, 1.17, 24.96], [-0.03, 2.98, 25.76], [-2.81, 5.09, 26.83], [-1.46, 3.43, 27.39], [-4.16, 3.46, 27.48], [-5.62, 0.17, 27.7], [-2.79, 1.76, 27.92], [-8.44, 0.49, 6.63], [-7.12, 5.73, 7.06], [-9.77, 5.73, 7.06], [-0.01, 2.13, 6.89], [-8.44, 4.11, 7.76], [-0.0, 6.27, 8.59], [-9.83, 4.5, 9.53], [-7.06, 4.5, 9.53], [-8.44, 1.05, 9.51], [-5.63, 2.87, 10.25], [-8.44, 5.06, 11.3], [-7.04, 3.37, 12.09], [-9.85, 3.37, 12.09], [0.0, 6.84, 12.09], [-8.44, 1.68, 12.88], [-11.26, 3.92, 13.87], [-9.85, 2.23, 14.66], [-7.04, 2.23, 14.66], [-8.44, 5.7, 14.66], [-5.63, 0.54, 15.45], [-8.44, 2.78, 16.45], [-7.04, 1.09, 17.23], [-9.85, 1.09, 17.23], [0.0, 4.56, 17.23], [-8.44, 6.34, 18.02], [-11.26, 1.64, 19.02], [-9.85, 6.89, 19.81], [-7.04, 6.89, 19.81], [-8.44, 3.42, 19.81], [-5.63, 5.2, 20.59], [-8.44, 0.5, 21.59], [-7.04, 5.75, 22.38], [-9.85, 5.75, 22.38], [0.0, 2.28, 22.38], [-8.42, 4.09, 23.19], [-0.02, 6.28, 24.15], [-9.82, 4.65, 24.97], [-7.07, 4.64, 24.99], [-8.42, 1.15, 24.96], [-5.63, 2.85, 25.94], [-8.41, 5.0, 26.76], [-7.12, 3.36, 27.52], [-9.8, 3.4, 27.4], [-11.22, 6.92, 27.65], [-8.59, 1.63, 27.81], [-1.97, 3.46, 53.85], [-0.69, 4.0, 52.91], [-10.25, 3.78, 52.79], [-0.7, 5.81, 52.67], [-9.44, 6.04, 52.15], [-3.51, 2.54, 52.23], [-8.35, 1.38, 51.98], [-2.79, 0.47, 51.6], [-1.21, 3.27, 51.26], [-1.27, 6.72, 51.27], [-7.06, 1.18, 50.91], [-5.4, 1.6, 51.0], [-6.97, 6.31, 50.71], [-11.03, 0.4, 50.66], [-10.06, 2.6, 50.47], [-4.4, 6.13, 50.18], [-9.12, 4.8, 49.94], [-1.77, 5.74, 49.84], [-3.55, 3.69, 49.89], [-1.84, 3.96, 49.75], [-7.64, 5.39, 49.32], [-7.55, 1.9, 49.33], [-6.2, 4.72, 48.69], [-0.69, 3.6, 48.55], [-5.17, 2.62, 48.34], [-10.86, 6.07, 48.29], [-4.25, 0.17, 48.04], [-8.17, 6.4, 47.94], [-9.87, 1.59, 47.81], [-8.21, 1.25, 47.78], [-2.98, 0.48, 46.93], [-1.3, 0.17, 46.9], [-3.01, 2.26, 46.77], [-6.98, 1.58, 46.62], [-0.34, 2.58, 46.4], [-6.02, 6.03, 46.36], [-10.56, 4.99, 46.1], [-4.99, 3.9, 45.96], [-3.56, 6.72, 45.38], [-3.53, 3.25, 45.36], [-9.35, 4.68, 44.94], [-7.69, 5.04, 44.89], [-9.42, 2.89, 44.79], [-2.06, 3.88, 44.76], [-1.13, 6.05, 44.39], [-6.76, 2.57, 44.38], [-0.21, 1.27, 44.02], [-4.11, 2.26, 43.98], [-5.83, 0.1, 43.88], [-4.17, 0.47, 43.83], [-9.99, 1.9, 43.41], [-9.96, 5.38, 43.39], [-8.53, 1.26, 42.81], [-2.96, 0.16, 42.67], [-7.5, 6.07, 42.41], [-1.92, 2.57, 42.37], [-6.54, 3.57, 42.14], [-10.51, 2.88, 42.0], [-0.96, 4.97, 41.86], [-10.54, 4.67, 41.84], [-5.3, 3.93, 41.02], [-3.62, 3.62, 40.99], [-5.33, 5.71, 40.86], [-9.3, 5.03, 40.71], [-2.67, 6.03, 40.48], [-8.34, 2.53, 40.44], [-1.63, 1.49, 40.19], [-7.31, 0.4, 40.05], [-5.88, 3.22, 39.46], [-5.85, 6.7, 39.45], [-0.42, 1.18, 39.02], [-10.01, 1.55, 38.98], [-0.48, 6.34, 38.87], [-4.38, 0.39, 38.84], [-3.45, 2.55, 38.47], [-9.08, 6.02, 38.47], [-2.53, 4.71, 38.1], [-6.43, 5.71, 38.07], [-8.15, 3.55, 37.96], [-6.49, 3.92, 37.92], [-1.06, 5.35, 37.49], [-1.03, 1.88, 37.48], [-10.85, 4.7, 36.89], [-5.28, 3.61, 36.76], [-9.82, 2.57, 36.49], [-4.24, 6.02, 36.46], [-8.86, 0.07, 36.23], [-1.58, 6.33, 36.08], [-3.28, 1.48, 35.95], [-1.61, 1.17, 35.92], [-7.62, 0.41, 35.09], [-5.95, 0.09, 35.06], [-7.69, 2.2, 34.92], [-0.33, 1.49, 34.82], [-5.01, 2.54, 34.56], [-10.65, 5.97, 34.53], [-3.91, 4.97, 34.32], [-9.64, 3.87, 34.13], [-8.23, 6.68, 33.54], [-8.19, 3.21, 33.51], [-2.73, 4.61, 33.15], [-1.02, 4.86, 33.02], [-2.82, 2.82, 33.05], [-6.68, 3.78, 32.93], [-5.81, 6.0, 32.48], [-0.15, 2.45, 32.67], [-4.84, 1.27, 32.07], [-8.83, 2.27, 32.11], [-10.46, 0.07, 32.01], [-8.79, 0.46, 31.97], [-3.29, 1.86, 31.61], [-3.34, 5.34, 31.65], [-1.8, 1.14, 31.24], [-7.54, 0.19, 30.86], [-0.95, 6.01, 30.67], [-6.41, 2.46, 30.49], [-3.63, 2.89, 30.18], [-5.66, 4.76, 30.29], [-3.99, 4.66, 30.07], [-2.81, 5.44, 29.09]], "largest_force_eV_per_A": 0.02}, "notes_on_the_results": {"warnings": ["Spin–orbit coupling may close or invert Bi₂O₂Te's gap, so its edges may be out by a few tenths of an eV.", "SrGeO₃'s bare levels, and so the dipole, are those of its partly filled plane, and may be far from a real surface's. So may the line-up, where the crystals hardly bond.", "The comparison with measurements had no search of the whole zone, and took every spin–orbit shift from r²SCAN, so it doesn't test how the edges of Bi₂O₂Te are found here."]}, "run_times": ["structure search with the learned potential PET-MAD and D3 (210 atoms): 705 s on 16 vCPUs (AMD EPYC).", "r²SCAN+rVV10 potentials and edges of a bulk crystal in our DFT code, 2 runs (5 to 30 atoms): 5 to 19 s each on 16 vCPUs (AMD EPYC, Intel Xeon).", "HSE06 band edges of a bulk crystal in our DFT code (5 atoms): 6 s on 16 vCPUs (AMD EPYC).", "HSE06 band edges of a bulk crystal in our DFT code (30 atoms): 25 s on 60 vCPUs (Intel Xeon).", "r²SCAN+rVV10 relaxation of a slab in our DFT code, 3 runs (90 to 210 atoms): 96 to 1,286 s each on 16 vCPUs (AMD EPYC, Intel Xeon).", "r²SCAN+rVV10 single point of a slab in our DFT code, 3 runs (90 to 210 atoms): 78 to 835 s each on 16 vCPUs (AMD EPYC, Intel Xeon).", "HSE06 band edges of Bi₂O₂Te, at listed points and over the zone, in our DFT code (5 atoms): 12 s on 16 vCPUs (AMD EPYC).", "HSE06 band edges of Bi₂O₂Te over the zone, without and with spin–orbit coupling, each started from r²SCAN, in our DFT code (5 atoms): 234 s on 16 vCPUs (Intel Xeon).", "HSE06 band edges of SrGeO₃, at listed points and over the zone, in our DFT code (30 atoms): 22 s on 16 vCPUs (AMD EPYC)."]}